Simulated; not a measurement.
{"formula": "V12PdPt3", "space_group": "Pmmm", "property": "a calculation that gave no result", "of": {"calculation": "magnetocrystalline anisotropy", "settings": {"functional": "r2SCAN", "self-consistent": false}}, "method": {"name": "magnetocrystalline anisotropy, for the crystal as relaxed in r²SCAN", "program": "dft"}, "notes": ["The remaining notes are on the crystal's structure and ground state.", "r²SCAN can give a metal moments that are too large, or that the real one lacks, and can choose the wrong order."], "structure": {"cell": {"a": 4.793, "b": 4.791, "c": 9.59}, "sites": [["V", "2m", 0, 0.252, 0], ["V", "2n", 0, 0.2519, 0.5], ["V", "2s", 0.5, 0, 0.1252], ["V", "2s", 0.5, 0, 0.375], ["V", "4x", 0.2475, 0.5, 0.2509], ["Pd", "1f", 0.5, 0.5, 0], ["Pt", "1h", 0.5, 0.5, 0.5], ["Pt", "2q", 0, 0, 0.2495]], "relaxed_in": "r²SCAN", "starting_structure": "a guess, made by putting other elements into another crystal's structure, and relaxing or resizing it with learned potentials"}, "ground_state": {"method": "r²SCAN", "program": "dft", "energy_above_hull_meV_per_atom": 22, "magnetic_order": "antiferromagnetic"}, "notes_on_the_results": {"notes": ["The anisotropy is not settled, since the spins' response to spin–orbit coupling comes out unstable. An unstable response may be the method's fault, or the calculated collinear order may be no minimum."]}, "run_times": {"this_calculation": ["r²SCAN single point with force-theorem magnetic anisotropy, stopped by an error, 3 runs (16 atoms, 160 k-points, spin-polarised): 2.1 to 4.8 min each on 16 vCPUs (AMD EPYC), summing to 9.2 min."]}}